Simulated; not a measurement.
{"series": "Wet etching by water, helped by H₃PO₄, with 3 further water molecules: Si(SiH₃)–SiH₃, with H or OH on the centre", "what_changes": "the number of OH groups on the centre", "about": "These values are gathered from the members' own records, and the series may have further members that aren't given here. A pair of members is compared in the methods that have both. The methods disagree on it if two put it in opposite orders, each by more than any stated margin, and it's otherwise too close to tell if one is within that margin. Signs are counted likewise. A percentage is null where the mean size is within the margin. Agreement between methods doesn't show that they're right.", "quantities": [{"quantity": "the free-energy barrier at 25 °C, in kJ/mol, as the largest rise from the separate reactants, their complex or an intermediate", "methods_and_checks": ["Each cluster is a free molecule, whose name gives the bond that breaks after a dash, or as atoms 1 and 2 of its SMILES, and one step's rate isn't a film's etch rate. The functionals' values are def2-TZVPD single points by PySCF 2.15.1, in SMD water unless another continuum is named, on B3LYP-D4's structures, which a learned potential proposed, and with B3LYP-D4's vibrations. Any CCSD(T) is Psi4 1.11's DLPNO, with MP2's correction to the basis limit and ωB97M-V's solvation. The separate reactants are the cluster alone, and the etchant with its waters, each at 1 mol/L but for water, which is pure. Every method's barrier is along the path whose top is the lowest found by ωB97M-V, though it may start from a minimum beside that path, and every method's highest free energy is on that same path, which needn't be the lowest by the other methods. These calculations missed their check against measurements. ωB97M-V's barriers are 13 kJ/mol (17%) off on average for molecules in water, and order 49 of 53 clearly different pairs rightly, but its differences are about as far off as the measured ones are large. Against films' etch rates it's 27 kJ/mol (30%) off for Si, Ge and their compounds, and 44 (54%) too low for metals' oxides. It orders only 24 of 35 clear pairs of films rightly, and wrongly makes nitride faster than silica in dilute HF, and Ge slower than Si in H₂O₂.", "Water's own path also runs in such a bath, so a barrier above water's doesn't mean that this etchant slows the step."], "members": [{"member": "SiH₂(SiH₃)–SiH₃", "note": "Direct.", "ωB97M-V": 143.0, "PBE0-D3(BJ)": 140.2, "r²SCAN-D4": 139.7, "LC-ωPBE-D3(BJ)": 149.8, "ωB97M-V in C-PCM": 151.4}, {"member": "SiH(SiH₃)(OH)–SiH₃", "note": "Associative.", "ωB97M-V": 105.7, "PBE0-D3(BJ)": 102.7, "r²SCAN-D4": 101.4, "LC-ωPBE-D3(BJ)": 115.6, "CCSD(T)": 124.7, "ωB97M-V in C-PCM": 108.8}, {"member": "Si(SiH₃)(OH)₂–SiH₃", "note": "Direct.", "ωB97M-V": 93.5, "PBE0-D3(BJ)": 90.0, "r²SCAN-D4": 87.4, "LC-ωPBE-D3(BJ)": 106.3, "ωB97M-V in C-PCM": 100.7}], "agreement": {"margin": 4.0, "all methods": {"on_each_member's_sign": {"agree": 3, "disagree": 0}, "on_each_pair's_order": {"agree": 3, "disagree": 0}}, "PBE0-D3(BJ) against ωB97M-V": {"on_each_member's_sign": {"agree": 3, "disagree": 0}, "on_each_pair's_order": {"agree": 3, "disagree": 0}, "mean_difference": -3.1, "mean_absolute_difference_as_percent_of_the_mean_size": 2.7, "mean_absolute_difference_in_changes_between_members_as_percent_of_their_mean_size": 1.4}, "r²SCAN-D4 against ωB97M-V": {"on_each_member's_sign": {"agree": 3, "disagree": 0}, "on_each_pair's_order": {"agree": 3, "disagree": 0}, "mean_difference": -4.57, "mean_absolute_difference_as_percent_of_the_mean_size": 4.0, "mean_absolute_difference_in_changes_between_members_as_percent_of_their_mean_size": 5.7}, "LC-ωPBE-D3(BJ) against ωB97M-V": {"on_each_member's_sign": {"agree": 3, "disagree": 0}, "on_each_pair's_order": {"agree": 3, "disagree": 0}, "mean_difference": 9.83, "mean_absolute_difference_as_percent_of_the_mean_size": 8.6, "mean_absolute_difference_in_changes_between_members_as_percent_of_their_mean_size": 12.1}, "ωB97M-V in C-PCM against ωB97M-V": {"on_each_member's_sign": {"agree": 3, "disagree": 0}, "on_each_pair's_order": {"agree": 3, "disagree": 0}, "mean_difference": 6.23, "mean_absolute_difference_as_percent_of_the_mean_size": 5.5, "mean_absolute_difference_in_changes_between_members_as_percent_of_their_mean_size": 10.7}}}, {"quantity": "the path's highest free energy above the separate reactants at 25 °C, in kJ/mol", "methods_and_checks": ["Each cluster is a free molecule, whose name gives the bond that breaks after a dash, or as atoms 1 and 2 of its SMILES, and one step's rate isn't a film's etch rate. The functionals' values are def2-TZVPD single points by PySCF 2.15.1, in SMD water unless another continuum is named, on B3LYP-D4's structures, which a learned potential proposed, and with B3LYP-D4's vibrations. Any CCSD(T) is Psi4 1.11's DLPNO, with MP2's correction to the basis limit and ωB97M-V's solvation. The separate reactants are the cluster alone, and the etchant with its waters, each at 1 mol/L but for water, which is pure. Every method's barrier is along the path whose top is the lowest found by ωB97M-V, though it may start from a minimum beside that path, and every method's highest free energy is on that same path, which needn't be the lowest by the other methods. These calculations missed their check against measurements. ωB97M-V's barriers are 13 kJ/mol (17%) off on average for molecules in water, and order 49 of 53 clearly different pairs rightly, but its differences are about as far off as the measured ones are large. Against films' etch rates it's 27 kJ/mol (30%) off for Si, Ge and their compounds, and 44 (54%) too low for metals' oxides. It orders only 24 of 35 clear pairs of films rightly, and wrongly makes nitride faster than silica in dilute HF, and Ge slower than Si in H₂O₂.", "Water's own path also runs in such a bath, so a barrier above water's doesn't mean that this etchant slows the step."], "members": [{"member": "SiH₂(SiH₃)–SiH₃", "ωB97M-V": 143.0, "PBE0-D3(BJ)": 140.2, "r²SCAN-D4": 139.7, "LC-ωPBE-D3(BJ)": 149.8, "ωB97M-V in C-PCM": 151.4}, {"member": "SiH(SiH₃)(OH)–SiH₃", "ωB97M-V": 105.7, "PBE0-D3(BJ)": 102.7, "r²SCAN-D4": 101.4, "LC-ωPBE-D3(BJ)": 115.6, "CCSD(T)": 124.7, "ωB97M-V in C-PCM": 108.8}, {"member": "Si(SiH₃)(OH)₂–SiH₃", "ωB97M-V": 93.5, "PBE0-D3(BJ)": 90.0, "r²SCAN-D4": 87.4, "LC-ωPBE-D3(BJ)": 106.3, "ωB97M-V in C-PCM": 100.7}], "agreement": {"margin": 4.0, "all methods": {"on_each_member's_sign": {"agree": 3, "disagree": 0}, "on_each_pair's_order": {"agree": 3, "disagree": 0}}, "PBE0-D3(BJ) against ωB97M-V": {"on_each_member's_sign": {"agree": 3, "disagree": 0}, "on_each_pair's_order": {"agree": 3, "disagree": 0}, "mean_difference": -3.1, "mean_absolute_difference_as_percent_of_the_mean_size": 2.7, "mean_absolute_difference_in_changes_between_members_as_percent_of_their_mean_size": 1.4}, "r²SCAN-D4 against ωB97M-V": {"on_each_member's_sign": {"agree": 3, "disagree": 0}, "on_each_pair's_order": {"agree": 3, "disagree": 0}, "mean_difference": -4.57, "mean_absolute_difference_as_percent_of_the_mean_size": 4.0, "mean_absolute_difference_in_changes_between_members_as_percent_of_their_mean_size": 5.7}, "LC-ωPBE-D3(BJ) against ωB97M-V": {"on_each_member's_sign": {"agree": 3, "disagree": 0}, "on_each_pair's_order": {"agree": 3, "disagree": 0}, "mean_difference": 9.83, "mean_absolute_difference_as_percent_of_the_mean_size": 8.6, "mean_absolute_difference_in_changes_between_members_as_percent_of_their_mean_size": 12.1}, "ωB97M-V in C-PCM against ωB97M-V": {"on_each_member's_sign": {"agree": 3, "disagree": 0}, "on_each_pair's_order": {"agree": 3, "disagree": 0}, "mean_difference": 6.23, "mean_absolute_difference_as_percent_of_the_mean_size": 5.5, "mean_absolute_difference_in_changes_between_members_as_percent_of_their_mean_size": 10.7}}}]}